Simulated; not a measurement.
{"formula": "Ba2AgAl", "space_group": "P2_1/m", "property": "Bader charges", "method": {"name": "r²SCAN, with Bader's analysis of the density", "program": "our DFT code", "known_error": "In our tests on over 100 crystals, our DFT code's and VASP's mean charges of an element differed by 0.01 e in the median, and by about 0.3 e at most, in perchlorates, where our DFT code's match a calculation with all the electrons."}, "notes": ["A Bader charge is not an oxidation state: in a salt it's usually smaller, and in an alloy it also counts how the atoms share the space.", "Our own script averages the atoms' charges, and gives any maximum of the density on a bond between two like atoms of a non-metal or metalloid to those atoms.", "Electrons between the atoms, as in an electride, count as an atom's unless the density has a maximum there."], "structure": {"cell": {"a": 6.303, "b": 4.897, "c": 9.761, "beta": 100.52}, "sites": [["Ba", "2e", 0.2175, 0.25, 0.4162], ["Ba", "2e", 0.7273, 0.25, 0.9373], ["Ag", "2e", 0.6785, 0.25, 0.2758], ["Al", "2e", 0.1923, 0.25, 0.7666]], "relaxed_in": "r²SCAN", "starting_structure": "a guess, made by putting other elements into a known structure and scaling its cell"}, "values": {"mean_charges_e": {"Ba": 1.07, "Ag": -1.54, "Al": -0.61}, "mean_basin_volumes_Å3": {"Ba": 35.0, "Ag": 41.0, "Al": 37.1}}, "ground_state": {"method": "r²SCAN", "program": "our DFT code", "energy_above_hull_meV_per_atom": 44, "magnetic_order": "none"}, "run_times": {"this_property": ["Our DFT code, r²SCAN single point with Bader charges (8 atoms, 280 k-points): 14 s on 16 vCPUs (Intel Xeon)."]}}